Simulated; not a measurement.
{"reaction": "WOF4 + HI → W(OH)F4I", "what": "Addition in the gas: the H–I bond of HI adds across W=O, with I going to W.", "about": "One reaction of two uncharged molecules in the gas. The first is a precursor for atomic layer or chemical vapour deposition, a fragment of one or the product of its earlier exchanges, and the other a co-reactant, etchant, by-product or radical that it may meet. Such reactions run where doses overlap, and are only analogues of those on a surface. The reaction was listed by rule, so the same pair may react faster in another way, and its molecules may never have been made. Each is taken as a monomer, though some, such as BH3 and many of Al's, dimerise. Formulas show which atoms are joined, and no multiple bonds.", "method": {"program": "PySCF 2.15.1, in Gaussian basis sets with density fitting. Elements beyond Kr have scalar-relativistic core potentials, and lighter ones no relativity.", "search": "The learned potential OrbMol-v2 searched each molecule's shapes, conformers and spins. It sought the path from random guesses with the bonds half made, and by drawing the free molecules together, and followed each saddle down on both sides. Isomers of one complex are taken to interconvert freely.", "structures": "The lowest few forms of each molecule and the lowest path's saddles were relaxed in ωB97X-D3(BJ), in def2-TZVP with def2-SVP on C and H. So were that path's intermediates, and the reactants' complex and the deepest one where the potential binds them by over 34 kJ/mol, in one whole spin. That functional also gave the harmonic vibrations (by finite differences), the dipoles, the Mayer bond orders and the Hirshfeld charges, whose free atoms are spherical, spin-restricted Hartree–Fock ones.", "energies": "Single points on those structures in def2-TZVPD, with no counterpoise correction. ωB97M-V is the main method, and each molecule has the spin that is lowest in it. Open shells are unrestricted, and so is a singlet saddle, pair's complex or molecule with a partly filled d shell, where ωB97X-D3(BJ) finds that lower. Those states were tested for stability only in that functional, from which the others start. The d⁰ molecules of Cr, Ru and Os were tested too, unless a doubt says otherwise, but are taken as open shells only where all four functionals prefer that by 8 kJ/mol or more, since exact exchange favours it. Other singlet molecules are restricted and untested. r²SCAN has no exact exchange, and usually puts barriers too low. Spin–orbit coupling is left out, but for the levels of free O, OH and halogen atoms, which are from separate first-order PBE0 runs in our DFT code.", "CCSD(T)": "On restricted Hartree–Fock orbitals with a frozen core, in def2-TZVPP, plus MP2's change on going to def2-QZVPP. It isn't extrapolated to a complete basis. Transition metals' outer s and p shells, and the d shells of Ga to Br and In to I, are correlated in these valence bases with no counterpoise correction, which overbinds their saddles and complexes (by up to 26 kJ/mol, or 39%, in a few tests in MP2).", "thermal_terms": "Ideal gases at 1 bar, of rigid rotors with unscaled harmonic vibrations, each in one conformer. The entropy of modes under about 100 cm⁻¹ is damped by Grimme's formula. All the methods share these terms.", "rates": "Transition-state theory from the free reactants over each saddle, with Eckart's tunnelling. That is in series with their meeting, as hard spheres 5 Å across, and with the products' parting, by detailed balance with such a meeting (or for a single product, with its falling apart at kT/h). They're forward rates, in the limit of high pressure, with any complex in a steady state. An error of 10 kJ/mol changes one eightfold at 300 °C. The shared entropies' error can be tenfold too, and isn't in the spread."}, "known_errors": ["Against measurements on small molecules, ωB97M-V missed three of our five marks. Its reaction enthalpies are off by 7 kJ/mol on average (8%) in 27 cases with no transition metal, which passed, and by 20 (24%) in 14 with one, which missed. Its 16 rates of abstraction are off threefold on average, which passed. Its 12 other rates are off twentyfold, and their changes between like cases by 106%, which missed. The worst are its only two of transition metals: Ti(NMe2)4 with NH3 is ten million times too slow, for no known reason, and Fe(CO)4 with H2, which changes spin, 20,000 times too fast. Its 20 activation energies are off by 7 kJ/mol (42%), which missed. In that order CCSD(T), which lacks that Ti case, is off by 6%, 16%, elevenfold, eightfold and 21%. Four more cases have no calculated rate. Nearly all the rates are of silanes and germanes, and none is of Mo, W, Ru, Rh or Ir, nor of an exchange between centres, a silylation, an addition to an oxo or a transfer of O.", "In 47 random cases with a rate, most of them small, a separate search from other random starts gave one over ten times higher in 1 (2%), by 300,000 times, and over ten times lower in 2.", "DFT refines only the potential's lowest saddle for a stage, unless that fails. "], "molecules": {"WOF4": {"spin": "singlet", "charges_e": ["W +1.01"], "dipole_D": 0.39, "symmetry_number": 4}, "HI": {"spin": "singlet", "reacting_bonds": ["H–I 1.61 Å, order 0.99"], "dipole_D": 0.51, "symmetry_number": 1}, "W(OH)F4I": {"spin": "singlet", "reacting_bonds": ["W–I 2.65 Å, order 1.11", "H–O 0.96 Å, order 0.92"], "charges_e": ["W +0.85"], "dipole_D": 3.46, "symmetry_number": 1}}, "the_parted_bond_in_the_product": "H–I 3.34 Å, order 0.00", "reaction_enthalpy_at_298_K_kJ_mol": {"ωB97M-V": 22.6, "PW6B95-D3(BJ)": 11.0, "PBE0-D3(BJ)": 8.6, "r²SCAN-D4": 2.8, "CCSD(T)": 35.4, "range": "32.6 kJ/mol, 203% of their mean size", "signs": "agree"}, "of_which_zero_point_kJ_mol": 12.7, "reaction_entropy_at_298_K_J_mol_K": -126.8, "ωB97M-V_reaction_free_energy_at_1_bar_kJ_mol": {"100 °C": 70.2, "200 °C": 83.1, "300 °C": 95.9, "400 °C": 108.6}, "paths": [{"whole_spin": "singlet", "tries": 192, "path": "The lowest found. A lower one may exist.", "stages": [{"saddle_between": "the reactants' complex and the product, by descents in DFT", "imaginary_mode_cm-1": "1128i", "enthalpy_over_the_free_reactants_at_298_K_kJ_mol": {"ωB97M-V": 101.3, "PW6B95-D3(BJ)": 90.3, "PBE0-D3(BJ)": 83.0, "r²SCAN-D4": 74.8, "CCSD(T)": 99.4, "range": "26.5 kJ/mol, 30% of their mean size", "signs": "agree"}, "of_which_zero_point_kJ_mol": -0.9, "entropy_at_298_K_J_mol_K": -139.5, "parting": ["H–I 1.78 Å, order 0.66"], "forming": ["W–I 2.90 Å, order 0.57", "H–O 1.37 Å, order 0.26"], "charge_on_the_first_reactants_atoms_e": -0.14, "structure_Å": "W 0.00 0.00 0.00; F 0.92 -1.36 0.85; F -0.70 1.35 -1.06; F 1.10 -0.38 -1.47; F 0.99 1.23 0.91; O -1.45 -0.21 0.94; I -1.65 -1.95 -1.38; H -2.08 -1.13 0.15"}]}], "rates": {"°C": [100, 200, 300, 400], "log10_rate_constant_cm3_per_molecule_and_s": {"ωB97M-V": [-27.5, -24.5, -22.5, -21.0], "PW6B95-D3(BJ)": [-26.0, -23.3, -21.5, -20.2], "PBE0-D3(BJ)": [-24.9, -22.5, -20.8, -19.6], "r²SCAN-D4": [-23.8, -21.6, -20.1, -19.0], "CCSD(T)": [-27.2, -24.3, -22.3, -20.9], "range": [3.7, 2.9, 2.4, 2.0]}, "ωB97M-V_log10_chance_per_collision": [-17.9, -14.9, -13.0, -11.5], "ωB97M-V_limited_at_300_°C_by": "a saddle", "ωB97M-V_tunnelling_factor_at_the_highest_saddle": [2.5, 1.7, 1.4, 1.3]}, "doubts": ["A single product has to lose its energy in collisions, so at a reactor's low pressure the rate can be far lower, or the product may fall apart in another way."], "run_times": ["search over shapes, conformers and spins, with the learned potential OrbMol-v2, 3 runs (2 to 8 atoms): 7 to 34 s each on 4 vCPUs (AMD EPYC, Intel Xeon).", "ωB97X-D3(BJ) relaxations and vibrations, and single points in four functionals, in PySCF, 2 runs (6 to 8 atoms): 185 to 1,550 s each on 8 vCPUs (AMD EPYC).", "ωB97X-D3(BJ) relaxations and vibrations, and single points in four functionals, in PySCF (2 atoms): 11 s on 4 vCPUs (AMD EPYC).", "search for a reaction's path, with the learned potential OrbMol-v2, 2 runs (8 atoms): 134 to 223 s each on 16 vCPUs (AMD EPYC).", "ωB97X-D3(BJ) saddle search and vibrations, and single points in four functionals, in PySCF (8 atoms): 1,174 s on 8 vCPUs (AMD EPYC).", "CCSD(T) in a triple-zeta basis, and MP2 in that and a quadruple-zeta one, in PySCF, 2 runs (8 atoms): 1,519 to 1,710 s each on 16 vCPUs (AMD EPYC, Intel Xeon).", "CCSD(T) in a triple-zeta basis, and MP2 in that and a quadruple-zeta one, in PySCF (6 atoms): 486 s on 8 vCPUs (AMD EPYC).", "CCSD(T) in a triple-zeta basis, and MP2 in that and a quadruple-zeta one, in PySCF (2 atoms): 5 s on 4 vCPUs (AMD EPYC)."]}